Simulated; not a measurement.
{"material": "P4₂/mnm GeO₂(100) on P6₃mc CdSe(10-10)", "family": "junctions of semiconductors and insulators", "design": {"substrate": "CdSe", "film": "GeO2", "fit": 1}, "method": "One abrupt interface between two stoichiometric slabs in vacuum, at 0 K, with the film strained to the substrate. Each crystal was relaxed beforehand in r²SCAN+rVV10 in VASP. The learned potential PET-MAD ranked its faces and endings, and with D3 chose the arrangement, and but for a ferromagnet set the film's thinning and inner displacements and each slab's far face, which DFT holds as they are. r²SCAN+rVV10 in our DFT code (PAW, 480 eV, dipole correction) relaxed up to 6 Å on each side of the interface, and the same atoms of each slab alone, for up to three pairs of endings. The values are those of the pair with the highest work of separation less what its two cuts cost in the potential. Band edges are those of the unstrained bulk crystals in HSE06, plus any spin–orbit shift from r²SCAN in VASP, lined up by the atoms' potentials in each slab's middle, and followed to the interface along any field there.", "check_against_measurements": {"summary": "The valence offsets were compared with published measurements on 103 pairs, whatever face was measured, and the conduction offsets on 40, many of them derived from measured gaps. They were 0.91 and 0.93 eV off (root mean square). Half of the valence offsets were within 0.38 eV, but 19 missed by over 1 eV, and the worst by 3.9 eV. Sorted afterwards, those with a face that is said to be made neutral by a partly filled plane, or with a warning of a field, did no better than predicting no change, and those with a gap of over 6 eV were about 1.2 eV off. The work and the dipole are unchecked. About a fifth of the library was added after this comparison: most of its magnets, ordered alloys and semimetals, every crystal of over 24 atoms, and those with Pr, Nd or a noble gas.", "properties": {"valence offset": {"bar": "missed, with a mean error in a change of 0.92 eV, against a bar of 0.35 and 1.76 for predicting no change", "least_change_taken_as_resolved": "0.95 eV"}, "conduction offset": {"bar": "missed, with a mean error in a change of 0.70 eV, against a bar of 0.35 and 1.42 for predicting no change", "least_change_taken_as_resolved": "0.95 eV"}}}, "warnings": ["Nothing tests whether the two crystals would react, or whether this interface could be grown. Other faces, endings or oxygen contents can give very different values."], "substrate": {"formula": "CdSe", "space_group": "P6_3mc", "lattice_lengths_A": [4.328, 4.328, 7.049], "face": "(10-10)", "cells_in_the_ending": 1, "outer_planes_before_relaxing": "CdSe, CdSe at 1.2 Å", "hse06_gap_eV": 1.46, "spin_orbit_coupling_included": true, "bare_ionisation_energy_eV": 6.23, "bare_electron_affinity_eV": 4.77}, "film": {"formula": "GeO2", "space_group": "P4_2/mnm", "lattice_lengths_A": [4.4, 4.4, 2.875], "face": "(100)", "cells_in_the_ending": 1, "outer_planes_before_relaxing": "O, Ge at 0.9 Å, O at 1.7 Å, O at 2.2 Å", "hse06_gap_eV": 3.75, "spin_orbit_coupling_included": true, "bare_ionisation_energy_eV": 9.6, "bare_electron_affinity_eV": 5.85}, "fit": "5 cells of GeO₂(100) on 2 of CdSe(10-10), with [010] along [1-210], in 61.0 Å² and 168 atoms; the film is strained by −1.6% and −1.9% in the plane and +1.9% along its normal", "values": {"valence_offset_eV": -2.87, "conduction_offset_eV": -0.58, "work_of_separation_J_per_m2": 0.32, "shortest_distance_across_A": 3.04, "interface_dipole_eV": 0.5, "alignment": "staggered (type II), with the lower conduction edge in GeO₂ and the higher valence edge in CdSe"}, "standard_errors": {}, "definitions": {"valence_offset_eV": "The film's valence edge less the substrate's.", "conduction_offset_eV": "The film's conduction edge less the substrate's.", "work_of_separation_J_per_m2": "The energy to part the interface into two relaxed slabs, with the film still strained.", "shortest_distance_across_A": "The shortest distance between an atom of the substrate and one of the film.", "interface_dipole_eV": "How far joining raises the film's levels against the substrate's, from where a common vacuum level puts them."}, "search": ["the learned potential PET-MAD, with D3's dispersion, relaxed 32 placings, and has a work of separation of 0.30 J/m² for this one", "CdSe ends, before relaxing and in one cell of its face, in CdSe, CdSe at 1.2 Å", "GeO₂ ends, before relaxing and in one cell of its face, in O, Ge at 0.9 Å, O at 1.7 Å, O at 2.2 Å"], "other_endings": [], "bonding": "shortest distance across 3.04 Å (O–Se, the film's atom first); contacts within 1.17 times their covalent radii and 0.7 Å of both atoms' shortest: none", "structure": {"cell_A": [[4.328, 0.0, 0.0], [0.0, 14.097, 0.0], [0.0, 0.0, 53.76]], "symbols": "Cd Se Cd Se Cd Se Cd Se Cd Se Cd Se Cd Se Cd Se Cd Se Cd Se Cd Se Cd Se Cd Se Cd Se Cd Se Cd Se Cd Se Cd Se Cd Se Cd Se Cd Se Cd Se Cd Se Cd Se O Ge O O Ge O O Ge O O Ge O O Ge O O Ge O O Ge O O Ge O O Ge O O Ge O O Ge O O Ge O O Ge O O Ge O O Ge O O Ge O O Ge O O Ge O O Ge O O Ge O O Ge O O Ge O O Ge O O Ge O O Ge O O Ge O O Ge O O Ge O O Ge O O Ge O O Ge O O Ge O O Ge O O Ge O O Ge O O Ge O O Ge O O Ge O O Ge O O Ge O", "substrate_atoms": 48, "positions_from_the_learned_potential_A": [[2.17, 6.54, 7.66], [2.16, 4.15, 6.82], [0.0, 3.52, 8.17], [0.0, 0.8, 8.29], [0.0, 7.0, 10.81], [4.33, 4.35, 10.72], [2.16, 3.52, 12.0], [2.16, 0.87, 12.0], [2.16, 7.05, 14.5], [2.16, 4.39, 14.5], [0.0, 3.52, 15.75], [0.0, 0.87, 15.75], [4.33, 7.05, 18.25], [4.33, 4.39, 18.25], [2.16, 3.52, 19.5], [2.16, 0.87, 19.5], [2.16, 7.05, 22.0], [2.16, 4.39, 22.0], [0.0, 3.52, 23.24], [4.32, 0.86, 23.22], [4.31, 7.06, 25.89], [0.06, 4.36, 25.73], [2.24, 3.08, 26.46], [2.14, 0.63, 27.06], [2.17, 13.58, 7.66], [2.16, 11.2, 6.82], [0.0, 10.57, 8.17], [0.0, 7.85, 8.29], [0.0, 14.05, 10.81], [4.33, 11.4, 10.72], [2.16, 10.57, 12.0], [2.16, 7.92, 12.0], [2.16, 14.1, 14.5], [2.16, 11.44, 14.5], [0.0, 10.57, 15.75], [0.0, 7.92, 15.75], [4.33, 14.1, 18.25], [4.33, 11.44, 18.25], [2.16, 10.57, 19.5], [2.16, 7.92, 19.5], [2.16, 14.1, 22.0], [2.16, 11.44, 22.0], [0.0, 10.51, 23.22], [4.32, 7.87, 23.29], [4.31, 0.02, 25.77], [0.06, 11.41, 25.69], [2.24, 10.16, 26.43], [2.14, 7.75, 27.15], [2.1, 4.99, 46.94], [2.65, 6.4, 45.96], [3.73, 4.99, 45.21], [1.5, 6.4, 44.53], [0.55, 4.99, 43.73], [4.01, 6.4, 42.9], [1.84, 4.99, 42.33], [2.71, 6.4, 41.49], [3.57, 4.99, 40.64], [1.41, 6.4, 40.1], [0.55, 4.99, 39.25], [4.02, 6.39, 38.39], [1.85, 4.98, 37.86], [2.71, 6.4, 37.01], [3.57, 4.99, 36.15], [1.41, 6.4, 35.62], [0.55, 4.99, 34.76], [4.01, 6.4, 33.91], [1.84, 4.99, 33.34], [2.73, 6.4, 32.51], [3.66, 4.98, 31.71], [1.57, 6.4, 31.02], [0.49, 4.98, 30.3], [4.25, 6.37, 29.31], [2.1, 7.81, 46.94], [2.65, 9.21, 45.96], [3.73, 7.81, 45.21], [1.5, 9.22, 44.53], [0.55, 7.81, 43.73], [4.01, 9.22, 42.9], [1.84, 7.81, 42.33], [2.71, 9.22, 41.49], [3.57, 7.81, 40.64], [1.41, 9.22, 40.1], [0.55, 7.81, 39.25], [4.02, 9.21, 38.39], [1.85, 7.8, 37.86], [2.71, 9.22, 37.01], [3.57, 7.81, 36.15], [1.41, 9.22, 35.62], [0.55, 7.81, 34.76], [4.01, 9.22, 33.91], [1.84, 7.81, 33.33], [2.72, 9.21, 32.52], [3.66, 7.81, 31.69], [1.57, 9.22, 31.02], [0.49, 7.8, 30.26], [4.26, 9.24, 29.3], [2.1, 10.63, 46.94], [2.65, 12.03, 45.96], [3.73, 10.63, 45.21], [1.5, 12.04, 44.53], [0.55, 10.63, 43.73], [4.01, 12.04, 42.9], [1.84, 10.63, 42.33], [2.71, 12.03, 41.49], [3.57, 10.63, 40.64], [1.41, 12.04, 40.1], [0.55, 10.63, 39.25], [4.02, 12.03, 38.39], [1.85, 10.62, 37.86], [2.71, 12.03, 37.01], [3.57, 10.63, 36.15], [1.41, 12.04, 35.62], [0.55, 10.63, 34.76], [4.01, 12.03, 33.92], [1.84, 10.62, 33.33], [2.72, 12.04, 32.53], [3.66, 10.63, 31.71], [1.57, 12.04, 31.04], [0.49, 10.63, 30.31], [4.3, 12.03, 29.29], [2.1, 13.44, 46.94], [2.65, 0.76, 45.96], [3.73, 13.45, 45.21], [1.5, 0.76, 44.53], [0.55, 13.45, 43.73], [4.01, 0.76, 42.9], [1.84, 13.44, 42.33], [2.71, 0.76, 41.49], [3.57, 13.45, 40.64], [1.41, 0.76, 40.1], [0.55, 13.44, 39.25], [4.02, 0.75, 38.39], [1.85, 13.44, 37.86], [2.71, 0.76, 37.01], [3.57, 13.45, 36.15], [1.41, 0.76, 35.62], [0.55, 13.44, 34.76], [4.01, 0.76, 33.91], [1.84, 13.45, 33.34], [2.72, 0.76, 32.53], [3.66, 13.44, 31.72], [1.58, 0.76, 31.04], [0.49, 13.44, 30.3], [4.22, 0.76, 29.36], [2.1, 2.17, 46.94], [2.65, 3.58, 45.96], [3.73, 2.17, 45.21], [1.5, 3.58, 44.53], [0.55, 2.17, 43.73], [4.01, 3.58, 42.9], [1.84, 2.17, 42.33], [2.71, 3.58, 41.49], [3.57, 2.17, 40.64], [1.41, 3.58, 40.1], [0.55, 2.17, 39.25], [4.02, 3.57, 38.39], [1.85, 2.16, 37.86], [2.71, 3.58, 37.01], [3.57, 2.17, 36.15], [1.41, 3.58, 35.62], [0.55, 2.17, 34.76], [4.01, 3.58, 33.92], [1.84, 2.17, 33.34], [2.72, 3.58, 32.53], [3.66, 2.18, 31.72], [1.57, 3.58, 31.04], [0.49, 2.16, 30.31], [4.31, 3.57, 29.28]], "relaxed_positions_A": [[2.17, 6.54, 7.66], [2.16, 4.15, 6.82], [0.0, 3.52, 8.17], [0.0, 0.8, 8.29], [0.0, 7.0, 10.81], [4.33, 4.35, 10.72], [2.16, 3.52, 12.0], [2.16, 0.87, 12.0], [2.16, 7.05, 14.5], [2.16, 4.39, 14.5], [0.0, 3.52, 15.75], [0.0, 0.87, 15.75], [4.33, 7.05, 18.25], [4.33, 4.39, 18.25], [2.16, 3.52, 19.5], [2.16, 0.87, 19.5], [2.16, 7.05, 22.0], [2.16, 4.39, 22.0], [-0.0, 3.52, 23.22], [4.32, 0.86, 23.24], [4.26, 7.06, 25.94], [-0.0, 4.36, 25.75], [2.17, 3.09, 26.5], [2.11, 0.62, 27.08], [2.17, 13.58, 7.66], [2.16, 11.2, 6.82], [0.0, 10.57, 8.17], [0.0, 7.85, 8.29], [0.0, 14.05, 10.81], [4.33, 11.4, 10.72], [2.16, 10.57, 12.0], [2.16, 7.92, 12.0], [2.16, 14.1, 14.5], [2.16, 11.44, 14.5], [0.0, 10.57, 15.75], [0.0, 7.92, 15.75], [4.33, 14.1, 18.25], [4.33, 11.44, 18.25], [2.16, 10.57, 19.5], [2.16, 7.92, 19.5], [2.16, 14.1, 22.0], [2.16, 11.44, 22.0], [-0.0, 10.5, 23.19], [4.32, 7.85, 23.34], [4.28, 0.02, 25.77], [0.01, 11.41, 25.7], [2.19, 10.18, 26.46], [2.08, 7.76, 27.26], [2.15, 4.99, 46.81], [2.69, 6.4, 45.84], [3.78, 4.99, 45.08], [1.54, 6.4, 44.4], [0.6, 4.99, 43.61], [4.05, 6.4, 42.78], [1.89, 4.99, 42.2], [2.76, 6.4, 41.37], [3.62, 4.99, 40.51], [1.45, 6.4, 39.98], [0.59, 4.99, 39.12], [4.06, 6.39, 38.27], [1.9, 4.98, 37.73], [2.76, 6.4, 36.88], [3.62, 4.99, 36.03], [1.45, 6.4, 35.49], [0.59, 4.99, 34.64], [4.04, 6.4, 33.8], [1.88, 5.0, 33.22], [2.77, 6.41, 32.37], [3.7, 4.98, 31.61], [1.61, 6.39, 30.9], [0.52, 4.98, 30.19], [4.24, 6.36, 29.21], [2.15, 7.81, 46.81], [2.69, 9.22, 45.84], [3.78, 7.81, 45.08], [1.54, 9.22, 44.4], [0.6, 7.81, 43.61], [4.05, 9.22, 42.78], [1.89, 7.81, 42.2], [2.76, 9.22, 41.37], [3.62, 7.81, 40.51], [1.45, 9.22, 39.98], [0.59, 7.81, 39.12], [4.06, 9.21, 38.27], [1.9, 7.8, 37.73], [2.76, 9.22, 36.88], [3.62, 7.81, 36.03], [1.45, 9.22, 35.49], [0.59, 7.81, 34.64], [4.04, 9.21, 33.8], [1.89, 7.81, 33.21], [2.77, 9.21, 32.38], [3.71, 7.81, 31.57], [1.61, 9.22, 30.9], [0.55, 7.81, 30.09], [4.24, 9.26, 29.21], [2.15, 10.63, 46.81], [2.69, 12.04, 45.84], [3.78, 10.63, 45.08], [1.54, 12.04, 44.4], [0.6, 10.63, 43.61], [4.05, 12.04, 42.78], [1.89, 10.63, 42.2], [2.76, 12.04, 41.37], [3.62, 10.63, 40.51], [1.45, 12.04, 39.98], [0.59, 10.63, 39.12], [4.06, 12.03, 38.27], [1.9, 10.62, 37.73], [2.76, 12.04, 36.88], [3.62, 10.63, 36.03], [1.45, 12.04, 35.49], [0.59, 10.63, 34.64], [4.05, 12.04, 33.81], [1.88, 10.62, 33.22], [2.76, 12.03, 32.41], [3.7, 10.63, 31.61], [1.61, 12.04, 30.93], [0.52, 10.63, 30.19], [4.31, 12.04, 29.19], [2.15, 13.45, 46.81], [2.69, 0.76, 45.84], [3.78, 13.45, 45.08], [1.54, 0.76, 44.4], [0.6, 13.45, 43.61], [4.05, 0.76, 42.78], [1.89, 13.45, 42.2], [2.76, 0.76, 41.37], [3.62, 13.45, 40.51], [1.45, 0.76, 39.98], [0.59, 13.45, 39.12], [4.06, 0.76, 38.27], [1.9, 13.44, 37.73], [2.76, 0.76, 36.88], [3.62, 13.45, 36.03], [1.45, 0.76, 35.49], [0.59, 13.45, 34.64], [4.04, 0.76, 33.81], [1.88, 13.44, 33.23], [2.76, 0.75, 32.4], [3.71, 13.44, 31.62], [1.61, 0.76, 30.93], [0.52, 13.45, 30.18], [4.21, 0.76, 29.28], [2.15, 2.17, 46.81], [2.69, 3.58, 45.84], [3.78, 2.17, 45.08], [1.54, 3.58, 44.4], [0.6, 2.17, 43.61], [4.05, 3.58, 42.78], [1.89, 2.17, 42.2], [2.76, 3.58, 41.37], [3.62, 2.17, 40.51], [1.45, 3.58, 39.98], [0.59, 2.17, 39.12], [4.06, 3.58, 38.27], [1.9, 2.17, 37.73], [2.76, 3.58, 36.88], [3.62, 2.17, 36.03], [1.45, 3.58, 35.49], [0.59, 2.17, 34.64], [4.04, 3.58, 33.82], [1.88, 2.17, 33.23], [2.76, 3.58, 32.41], [3.7, 2.18, 31.62], [1.61, 3.57, 30.93], [0.53, 2.16, 30.19], [4.33, 3.56, 29.18]], "largest_force_eV_per_A": 0.078}, "run_times": ["structure search with the learned potential PET-MAD and D3 (168 atoms): 449 s on 16 vCPUs (Intel Xeon).", "r²SCAN+rVV10 potentials and edges of a bulk crystal in our DFT code, 2 runs (4 to 6 atoms): 4 to 6 s each on 16 vCPUs (AMD EPYC).", "HSE06 band edges of a bulk crystal in our DFT code, 2 runs (4 to 6 atoms): 5 to 26 s each on 16 vCPUs (AMD EPYC, Intel Xeon).", "r²SCAN+rVV10 relaxation of a slab in our DFT code, 3 runs (48 to 168 atoms): 38 to 1,478 s each on 16 vCPUs (AMD EPYC).", "r²SCAN+rVV10 single point of a slab in our DFT code, 3 runs (48 to 168 atoms): 42 to 346 s each on 16 vCPUs (AMD EPYC)."]}